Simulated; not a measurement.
{"title": "A molecule breaks one of a surface atom's bonds (the etchant: HF; the proton's relay: none; the surface: 4H-SiC(0001), with one F on each top Si atom; the site: 1; the bond: to *C (a back bond); the atom's end groups: F₃; the atom's bonds to the solid: 1; the earlier steps: 2 × F₂)", "sort": "a molecule breaks one of a surface atom's bonds", "series": [{"series": "A molecule breaks one of a surface atom's bonds (the proton's relay: none; the surface: 4H-SiC(0001), with one F on each top Si atom; the site: 1; the bond: to *C (a back bond); the atom's end groups: F₃; the atom's bonds to the solid: 1; the earlier steps: 2 × F₂)", "what_changes": "the etchant", "here": "HF"}, {"series": "A molecule breaks one of a surface atom's bonds (the etchant: HF; the proton's relay: none; the atom's end groups: F₃; the atom's bonds to the solid: 1; the earlier steps: 2 × F₂; the kind of bond: one to the solid)", "what_changes": "the surface and its site", "here": "4H-SiC(0001), with one F on each top Si atom; site 1; (*C)SiF₃; bond to *C (a back bond)"}, {"series": "A molecule breaks one of a surface atom's bonds (the etchant: HF; the proton's relay: none; the surface: 4H-SiC(0001), with one F on each top Si atom; the site: 1; the atom's end groups at first: F; the kind of bond: one to the solid; the earlier steps' gas: F₂)", "what_changes": "the number of earlier steps on that atom", "here": "2, (*C)SiF₃, bond to *C (a back bond)"}], "method": "The structures were to be converged with r²SCAN+rVV10 on a slab, in VASP 6.6.1, after any search for them with a learned potential.", "no_result": "The step wasn't searched, since the product of the earlier step (*C)₃SiF + F₂(g) → (*C)₂SiF₂ + *CF rearranged as it relaxed. ", "run_times": ["r²SCAN+rVV10 relaxation in VASP, with the learned potential PET-MAD choosing the steps, 2 runs (120 atoms): 373 to 444 s each on 16 vCPUs (AMD EPYC).", "r²SCAN+rVV10 single point in VASP, after a rough start in RPBE, 4 runs (120 to 122 atoms): 179 to 358 s each on 32 vCPUs (AMD EPYC).", "search for the lowest product with the learned potential PET-MAD and D3(BJ), 2 runs (122 atoms): 381 to 435 s each on 16 vCPUs (AMD EPYC).", "r²SCAN+rVV10 relaxation of a molecule in VASP, with the learned potential PET-MAD choosing the steps (2 atoms): 123 s on 8 vCPUs (AMD EPYC).", "r²SCAN+rVV10 single point of a molecule in VASP, after a rough start in RPBE (2 atoms): 95 s on 8 vCPUs (AMD EPYC).", "r²SCAN+rVV10 relaxation in VASP, with the learned potential PET-MAD choosing the steps, 2 runs (122 atoms): 221 to 308 s each on 32 vCPUs (AMD EPYC, Intel Xeon)."]}